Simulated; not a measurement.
{"reaction": "[Sc(CF3)3]2 → 2 Sc(CF3)3", "what": "Splitting the dimer of tris(trifluoromethyl)scandium, in the gas", "ligands": {"CF3": "trifluoromethyl"}, "about": "Each species is calculated as one uncharged molecule in vacuum, in its lowest form found, whatever its form in a real solid, liquid or vapour. Molecules are chosen to fill series, and some have never been made.", "series": ["Splitting the dimer of M(CF3)3, in the gas", "Splitting the dimer of ScZ3, in the gas"], "method": {"program": "The DFT code, in Gaussian basis sets, with all electrons and scalar relativity (X2C).", "structures": "Shapes, conformers and spins were searched with the learned potential OrbMol-v2. The lowest few of each spin were then relaxed in PBE0-D3(BJ), which also gave the harmonic vibrations. That used x2c-TZVPPall on C and H, and the energies' basis on other atoms."}, "no_result": "No intact minimum of [Sc(CF3)3]2 was found: in PBE0-D3(BJ) it rearranged as it relaxed, with 2 C–F bonds broken. No intact minimum of Sc(CF3)3 was found: in PBE0-D3(BJ) it rearranged as it relaxed, with 1 C–F bond broken.", "run_times": ["search over shapes, conformers and spins, with the learned potential OrbMol-v2, 2 runs (13 to 26 atoms): 67 to 473 s each on 4 vCPUs (AMD EPYC).", "PBE0-D3(BJ) relaxations and vibrations, in the DFT code (26 atoms): 923 s on 16 vCPUs (AMD EPYC).", "PBE0-D3(BJ) relaxations and vibrations, in the DFT code (13 atoms): 174 s on 8 vCPUs (AMD EPYC)."]}